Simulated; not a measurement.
{"series": "Single impacts of Ar at 15 eV on bare Si(100), with buckled dimers (p(2×2)), after adding 13.5 F per nm², along the normal", "what_changes": "the aim", "about": "These values are gathered from the members' own records, and the series may have further members that aren't given here. A pair of members is compared in the methods that have both. The methods disagree on it if two put it in opposite orders, each by more than any stated margin, and it's otherwise too close to tell if one is within that margin. Signs are counted likewise. A percentage is null where the mean size is within the margin. Agreement between methods doesn't show that they're right.", "quantities": [{"quantity": "the share of its energy that the projectile takes away, in %", "methods_and_checks": ["Each value is from one trajectory of a neutral atom into a slab at rest, by Born–Oppenheimer dynamics in VASP in the functional that is named. It hasn't been checked against measurements. The periodic cells are small, which can change what leaves and the damage. Such cells were tested against much larger ones with Ar, on a learned potential. Where either cell lost an atom off its top, both lost as many in about 70%. The counts of broken bonds differed by 28% of their mean. Bonds are judged by distance."], "members": [{"member": "a point 0.1 Å from the highest Si atom", "note": "In r²SCAN: The Ar is reflected, and keeps 1.85 eV (12.3% of its energy). Nothing else leaves within 286 fs. No bond is left broken or new. Its own record lists a doubt.", "r²SCAN": 12.3}, {"member": "a point 0.1 Å from the highest atom, which is F", "note": "In r²SCAN: The Ar is reflected, and keeps 0.59 eV (3.9% of its energy). Nothing else leaves within 534 fs. Once relaxed, atoms of the slab that have moved by over 1 Å: 1 F (it began 1.0 Å above the host's top). The furthest move is 8.44 Å. Bonds between its remaining atoms that are broken: 1 Si–F. New ones: 1 Si–F (1.84 Å). Its own record lists a doubt.", "r²SCAN": 3.9, "PBEsol": 4.9, "RPBE": 7.5}, {"member": "a point 0.1 Å from the middle of the widest gap between the top atoms", "note": "In r²SCAN: The Ar is reflected, and keeps 2.18 eV (14.6% of its energy). Nothing else leaves within 356 fs. No bond is left broken or new.", "r²SCAN": 14.6}, {"member": "point 1 of an evenly scattered sequence", "note": "In r²SCAN: The Ar is reflected, and keeps 0.95 eV (6.3% of its energy). Nothing else leaves within 320 fs. Once relaxed, atoms of the slab that have moved by over 1 Å: 2 Si and 6 F (the deepest began 0.5 Å beneath the host's top), of which 1 took a like atom's place (1 with no change of bonds, as when a group turns). The furthest move is 2.89 Å. Bonds between its remaining atoms that are broken: 2 Si–Si and 1 Si–F. New ones: 1 Si–Si and 1 Si–F (1.62 to 2.36 Å).", "r²SCAN": 6.3, "PBEsol": 6.4, "RPBE": 8.0}], "agreement": {"margin": 1.0, "all methods": {"on_each_member's_sign": {"agree": 2, "disagree": 0}, "on_each_pair's_order": {"agree": 0, "disagree": 0, "too_close_to_tell": 1}}, "PBEsol against r²SCAN": {"on_each_member's_sign": {"agree": 2, "disagree": 0}, "on_each_pair's_order": {"agree": 1, "disagree": 0}, "mean_difference": 0.55, "mean_absolute_difference_as_percent_of_the_mean_size": 10.8, "mean_absolute_difference_in_changes_between_members_as_percent_of_their_mean_size": 37.5}, "RPBE against r²SCAN": {"on_each_member's_sign": {"agree": 2, "disagree": 0}, "on_each_pair's_order": {"agree": 0, "disagree": 0, "too_close_to_tell": 1}, "mean_difference": 2.65, "mean_absolute_difference_as_percent_of_the_mean_size": 52.0, "mean_absolute_difference_in_changes_between_members_as_percent_of_their_mean_size": 79.2}}}, {"quantity": "the projectile's greatest depth beneath the host's highest atom, in Å", "methods_and_checks": ["Each value is from one trajectory of a neutral atom into a slab at rest, by Born–Oppenheimer dynamics in VASP in the functional that is named. It hasn't been checked against measurements."], "members": [{"member": "a point 0.1 Å from the highest Si atom", "note": "Its own record lists a doubt.", "r²SCAN": -1.51}, {"member": "a point 0.1 Å from the highest atom, which is F", "note": "Its own record lists a doubt.", "r²SCAN": -0.81, "PBEsol": -0.65, "RPBE": -0.92}, {"member": "a point 0.1 Å from the middle of the widest gap between the top atoms", "r²SCAN": 1.81}, {"member": "point 1 of an evenly scattered sequence", "r²SCAN": -1.29, "PBEsol": -1.18, "RPBE": -1.25}], "agreement": {"margin": 0.1, "all methods": {"on_each_member's_sign": {"agree": 2, "disagree": 0}, "on_each_pair's_order": {"agree": 1, "disagree": 0}}, "PBEsol against r²SCAN": {"on_each_member's_sign": {"agree": 2, "disagree": 0}, "on_each_pair's_order": {"agree": 1, "disagree": 0}, "mean_difference": 0.135, "mean_absolute_difference_as_percent_of_the_mean_size": 12.9, "mean_absolute_difference_in_changes_between_members_as_percent_of_their_mean_size": 10.4}, "RPBE against r²SCAN": {"on_each_member's_sign": {"agree": 2, "disagree": 0}, "on_each_pair's_order": {"agree": 1, "disagree": 0}, "mean_difference": -0.035, "mean_absolute_difference_as_percent_of_the_mean_size": 7.1, "mean_absolute_difference_in_changes_between_members_as_percent_of_their_mean_size": 31.3}}}, {"quantity": "the greatest kinetic energy of any of the slab's atoms, in eV", "methods_and_checks": ["Each value is from one trajectory of a neutral atom into a slab at rest, by Born–Oppenheimer dynamics in VASP in the functional that is named. It hasn't been checked against measurements."], "members": [{"member": "a point 0.1 Å from the highest Si atom", "note": "Its own record lists a doubt.", "r²SCAN": 2.86}, {"member": "a point 0.1 Å from the highest atom, which is F", "note": "Its own record lists a doubt.", "r²SCAN": 9.78, "PBEsol": 10.06, "RPBE": 9.51}, {"member": "a point 0.1 Å from the middle of the widest gap between the top atoms", "r²SCAN": 2.24}, {"member": "point 1 of an evenly scattered sequence", "r²SCAN": 4.53, "PBEsol": 4.66, "RPBE": 4.52}], "agreement": {"margin": 0.2, "all methods": {"on_each_member's_sign": {"agree": 2, "disagree": 0}, "on_each_pair's_order": {"agree": 1, "disagree": 0}}, "PBEsol against r²SCAN": {"on_each_member's_sign": {"agree": 2, "disagree": 0}, "on_each_pair's_order": {"agree": 1, "disagree": 0}, "mean_difference": 0.205, "mean_absolute_difference_as_percent_of_the_mean_size": 2.9, "mean_absolute_difference_in_changes_between_members_as_percent_of_their_mean_size": 2.9}, "RPBE against r²SCAN": {"on_each_member's_sign": {"agree": 2, "disagree": 0}, "on_each_pair's_order": {"agree": 1, "disagree": 0}, "mean_difference": -0.14, "mean_absolute_difference_as_percent_of_the_mean_size": 2.0, "mean_absolute_difference_in_changes_between_members_as_percent_of_their_mean_size": 5.0}}}, {"quantity": "the potential energy at the step with the greatest force on the projectile, in eV", "methods_and_checks": ["Single points in VASP on structures from one r²SCAN trajectory for each member, counted from the slab at rest and the projectile far away. All the methods share those structures, and what an impact leaves is partly chance, so their agreement doesn't make a jump between members a trend. No such energy has been checked against a measurement."], "members": [{"member": "a point 0.1 Å from the highest Si atom", "note": "Its own record lists a doubt.", "r²SCAN": 7.78, "r²SCAN+rVV10": 7.64, "PBEsol": 7.29, "RPBE": 8.28}, {"member": "a point 0.1 Å from the highest atom, which is F", "note": "Its own record lists a doubt.", "r²SCAN": 5.89, "r²SCAN+rVV10": 5.8, "PBEsol": 5.58, "RPBE": 6.2}, {"member": "a point 0.1 Å from the middle of the widest gap between the top atoms", "r²SCAN": 10.0, "r²SCAN+rVV10": 9.79, "PBEsol": 8.88, "RPBE": 10.17}, {"member": "point 1 of an evenly scattered sequence", "r²SCAN": 5.68, "r²SCAN+rVV10": 5.58, "PBEsol": 5.44, "RPBE": 6.05}], "agreement": {"margin": 0.2, "all methods": {"on_each_member's_sign": {"agree": 4, "disagree": 0}, "on_each_pair's_order": {"agree": 5, "disagree": 0, "too_close_to_tell": 1}}, "r²SCAN+rVV10 against r²SCAN": {"on_each_member's_sign": {"agree": 4, "disagree": 0}, "on_each_pair's_order": {"agree": 6, "disagree": 0}, "mean_difference": -0.135, "mean_absolute_difference_as_percent_of_the_mean_size": 1.8, "mean_absolute_difference_in_changes_between_members_as_percent_of_their_mean_size": 2.7}, "PBEsol against r²SCAN": {"on_each_member's_sign": {"agree": 4, "disagree": 0}, "on_each_pair's_order": {"agree": 5, "disagree": 0, "too_close_to_tell": 1}, "mean_difference": -0.54, "mean_absolute_difference_as_percent_of_the_mean_size": 7.4, "mean_absolute_difference_in_changes_between_members_as_percent_of_their_mean_size": 19.0}, "RPBE against r²SCAN": {"on_each_member's_sign": {"agree": 4, "disagree": 0}, "on_each_pair's_order": {"agree": 5, "disagree": 0, "too_close_to_tell": 1}, "mean_difference": 0.337, "mean_absolute_difference_as_percent_of_the_mean_size": 4.6, "mean_absolute_difference_in_changes_between_members_as_percent_of_their_mean_size": 7.1}}}, {"quantity": "the lasting energy of the relaxed slab and of all that left it, in eV", "methods_and_checks": ["Single points in VASP on structures from one r²SCAN trajectory for each member, counted from the slab at rest and the projectile far away. All the methods share those structures, and what an impact leaves is partly chance, so their agreement doesn't make a jump between members a trend. No such energy has been checked against a measurement. The periodic cells are small, which can change what leaves and the damage. Such cells were tested against much larger ones with Ar, on a learned potential. Where either cell lost an atom off its top, both lost as many in about 70%. The counts of broken bonds differed by 28% of their mean. Bonds are judged by distance."], "members": [{"member": "a point 0.1 Å from the highest Si atom", "note": "No bond is left broken or new. Its own record lists a doubt."}, {"member": "a point 0.1 Å from the highest atom, which is F", "note": "One k-point couples the damage to its periodic images, so each method's value includes +0.03 eV, by which a shifted 2×2 mesh changes r²SCAN's on the same structures. Its own record lists a doubt.", "r²SCAN": 3.63, "r²SCAN+rVV10": 3.58, "PBEsol": 3.23, "RPBE": 3.64}, {"member": "a point 0.1 Å from the middle of the widest gap between the top atoms", "note": "No bond is left broken or new."}, {"member": "point 1 of an evenly scattered sequence", "note": "One k-point couples the damage to its periodic images, so each method's value includes +0.00 eV, by which a shifted 2×2 mesh changes r²SCAN's on the same structures.", "r²SCAN": 1.87, "r²SCAN+rVV10": 1.95, "PBEsol": 1.78, "RPBE": 1.52}], "agreement": {"margin": 0.3, "all methods": {"on_each_member's_sign": {"agree": 2, "disagree": 0}, "on_each_pair's_order": {"agree": 1, "disagree": 0}}, "r²SCAN+rVV10 against r²SCAN": {"on_each_member's_sign": {"agree": 2, "disagree": 0}, "on_each_pair's_order": {"agree": 1, "disagree": 0}, "mean_difference": 0.015, "mean_absolute_difference_as_percent_of_the_mean_size": 2.4, "mean_absolute_difference_in_changes_between_members_as_percent_of_their_mean_size": 7.4}, "PBEsol against r²SCAN": {"on_each_member's_sign": {"agree": 2, "disagree": 0}, "on_each_pair's_order": {"agree": 1, "disagree": 0}, "mean_difference": -0.245, "mean_absolute_difference_as_percent_of_the_mean_size": 8.9, "mean_absolute_difference_in_changes_between_members_as_percent_of_their_mean_size": 17.6}, "RPBE against r²SCAN": {"on_each_member's_sign": {"agree": 2, "disagree": 0}, "on_each_pair's_order": {"agree": 1, "disagree": 0}, "mean_difference": -0.17, "mean_absolute_difference_as_percent_of_the_mean_size": 6.5, "mean_absolute_difference_in_changes_between_members_as_percent_of_their_mean_size": 20.5}}}]}